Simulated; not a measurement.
{"subject": "Diffusion of N along the Σ7 (321)[-111] symmetric tilt boundary of Ta (bcc)", "series": ["Solutes and the host's own atoms diffusing along the Σ7 (321)[-111] symmetric tilt boundary of Ta (bcc), in which the moving element changes", "Diffusion of N along grain boundaries of Ta (bcc), in which the boundary changes", "Diffusion of N along the Σ7 (321)[-111] symmetric tilt boundary of metals, in which the host changes"], "method": "Plane-wave PAW r²SCAN, at a cutoff of 510 eV, with no spin–orbit coupling, zero-point energy, tunnelling or entropy. The periodic cell has 112 sites and one defect, 8.6 Å from its images. Its size is fixed, as are the atoms at its second boundary, 12.5 Å away. The perfect crystal's cell has 128 sites, and meshes that are about as dense. A learned potential proposed the defect's forms and the hops between them, some of several atoms at once, within about 4.5 Å of the boundary. An optimiser of ours then relaxed on r²SCAN's forces the forms that might be lowest, and the forms and saddles of the lowest routes, aiming at 0.03 eV/Å, on 5 k-points and with a Gaussian smearing of 0.25 eV. Those runs had no spin. Hops in which atoms pass from site to site in a ring round the cell were left out. Each relaxed hop was traced from end to end, in steps that move no atom by more than about 1 Å, so a short one may have no points but its ends and its top. No frequencies were calculated. Each energy is a single point on 29 k-points, with a search for lower electronic states, extrapolated from a smearing of 0.15 eV. There the program solves a few k-points and interpolates to the rest, and the search's trials take a coarser mesh. The other methods are such single points on r²SCAN's deciding structures, on 29 k-points, scaled to their own volume of Ta: PBEsol (480 eV, lengths × 0.9924) and RPBE (480 eV, lengths × 1.0104). Lengths, charges and moments are r²SCAN's. A route is a chain of hops that carries N on without end, at least partly along the named direction, and its migration barrier is its highest point over that defect's lowest form. Each activation energy counts from the lowest state in its own cell, so where the boundary binds the mover it can have a higher one than the crystal and still carry more. An activation energy adds the cost of forming that defect from the lowest state of N in the same cell, with the host's atoms taken from or given to the perfect crystal. N was made to travel only as an interstitial.", "known_errors": "In random cases without a gap, a second search, twice as hard and on another potential, changed the easiest direction's value by 0.03 eV on average (2% of the mean value), and by over 0.1 eV in 4 of 32, and the other direction's by 0.02 eV on average (1% of the mean value), and by over 0.1 eV in 3 of 32. In tests, mostly of metals' grain boundaries, a new search in a cell of about twice the area changed the easiest direction's value by 0.15 eV on average (8% of the mean value), and by over 0.1 eV in 7 of 12, and the other direction's by 0.13 eV on average (6% of the mean value), and by over 0.1 eV in 3 of 11. One ordered boundary or interface at 0 K isn't a real one, which is more disordered and has many routes.", "lab_check": "This sort missed its lab check, of activation energies in metals. Differences between guests in one metal were off by 0.41 eV, or 148% of their measured size. Differences between metals' self-diffusion were off by 0.50 eV, or 54% of their measured size. Most guests' measurements are of the triple product, which includes segregation, and were compared with the route's top over the guest in the perfect crystal. The median of three of our higher-energy boundaries stood for a polycrystal. Each was taken in its easiest direction, though a real polycrystal needs the harder ones too.", "clean_boundary": {"method": "r²SCAN", "crystal": "bcc", "sigma": 7, "disorientation_deg": 38.21, "energy_J_m2": 1.229, "excess_volume_A": 0.09, "work_of_separation_J_m2": 4.46, "roomiest_hole_radius_A": 2.05, "roomiest_hole_radius_in_the_bulk_A": 1.85, "repeat_in_coincidence_cells": 1, "found_by": "A search of 2,193 trials on interatomic potentials, ranked by the learned PET-MAD, varied the grains' slide, the boundary's number of atoms and its repeat, at the crystal's composition. r²SCAN relaxed the lowest candidates, and this is the lowest of those that ended soundly, or the simplest that ties with it."}, "in_the_perfect_crystal": [{"defect": "N on a site", "searched": {"PET-MAD": {"starts": 5, "forms": 1}, "r²SCAN": {"forms": 1}}, "forms": [{"form": "A", "N": {"neighbours_A": {"Ta": [2.11, 2.12, 2.12, 2.12, 2.12]}, "next_atom_beyond_those_A": 3.71, "Voronoi_volume_A3": 13.1, "from_the_nearest_Ta_site_A": 1.59, "Bader_charge_e": -1.74}, "over_the_lowest_form_eV": {"r²SCAN": 0.0}}], "lowest_form_over_the_lowest_state_of_N_here_eV": {"r²SCAN": 2.77, "PBEsol": 2.74, "RPBE": 2.51}}, {"defect": "N as an interstitial", "searched": {"PET-MAD": {"starts": 18, "forms": 1, "paths": 9}, "r²SCAN": {"forms": 1, "paths": 1}}, "forms": [{"form": "A", "N": {"neighbours_A": {"Ta": [2.02, 2.02, 2.22, 2.23, 2.23, 2.23]}, "next_atom_beyond_those_A": 3.7, "Voronoi_volume_A3": 10.0, "Bader_charge_e": -1.84}, "over_the_lowest_form_eV": {"r²SCAN": 0.0}}], "lowest_form_over_the_lowest_state_of_N_here_eV": {"r²SCAN": 0.0, "PBEsol": 0.0, "RPBE": 0.0}, "main_hops": [{"hop": 1, "between_forms": ["A", "A"], "atoms_that_move_A": [["N", 1.65]], "N_at_the_top": {"neighbours_A": {"Ta": [2.01, 2.01, 2.01, 2.01]}, "next_atom_beyond_those_A": 3.04, "Voronoi_volume_A3": 11.3, "Bader_charge_e": -1.7}, "top_over_its_two_ends_eV": {"r²SCAN": [1.55, 1.55]}, "top_over_the_lowest_form_eV": {"r²SCAN": 1.55}}], "lowest_route_in_any_direction": {"hops_in_a_repeat": 2, "repeat_A": 3.3, "highest_hop": 1, "migration_barrier_eV": {"r²SCAN": 1.55, "PBEsol": 1.55, "RPBE": 1.39}}}], "at_the_boundary": [{"defect": "N on a site", "searched": {"PET-MAD": {"starts": 26, "forms": 10}, "r²SCAN": {"forms": 1}}, "forms": [{"form": "A", "N": {"height_A": 3.76, "neighbours_A": {"Ta": [2.05, 2.1, 2.16, 2.17, 2.24, 2.24]}, "next_atom_beyond_those_A": 3.63, "Voronoi_volume_A3": 10.1, "from_the_nearest_Ta_site_A": 1.47, "Bader_charge_e": -1.84}, "over_the_lowest_form_eV": {"r²SCAN": 0.0}}], "lowest_form_over_the_lowest_state_of_N_here_eV": {"r²SCAN": 1.44, "PBEsol": 1.36, "RPBE": 1.34}}, {"defect": "N as an interstitial", "searched": {"PET-MAD": {"starts": 138, "forms": 30, "paths": 573}, "r²SCAN": {"forms": 16, "paths": 11, "further_tops_looked_at": 17}}, "forms": [{"form": "A", "N": {"height_A": 1.98, "neighbours_A": {"Ta": [2.08, 2.1, 2.19, 2.2, 2.23, 2.27]}, "next_atom_beyond_those_A": 3.45, "Voronoi_volume_A3": 10.4, "Bader_charge_e": -1.82}, "over_the_lowest_form_eV": {"r²SCAN": 0.0}}, {"form": "B", "N": {"height_A": 2.26, "neighbours_A": {"Ta": [2.06, 2.07, 2.15, 2.16, 2.2, 2.22]}, "next_atom_beyond_those_A": 3.51, "Voronoi_volume_A3": 9.9, "Bader_charge_e": -1.84}, "over_the_lowest_form_eV": {"r²SCAN": 0.03}}, {"form": "C", "N": {"height_A": 3.65, "neighbours_A": {"Ta": [2.06, 2.07, 2.15, 2.15, 2.24, 2.26]}, "next_atom_beyond_those_A": 3.52, "Voronoi_volume_A3": 10.1, "Bader_charge_e": -1.84}, "over_the_lowest_form_eV": {"r²SCAN": 0.06}}, {"form": "D", "N": {"height_A": 0.96, "neighbours_A": {"Ta": [2.11, 2.11, 2.11, 2.13, 2.28, 2.34]}, "next_atom_beyond_those_A": 3.49, "Voronoi_volume_A3": 10.5, "Bader_charge_e": -1.81}, "over_the_lowest_form_eV": {"r²SCAN": 0.23}}, {"form": "E", "N": {"height_A": 4.72, "neighbours_A": {"Ta": [2.04, 2.04, 2.22, 2.22, 2.22, 2.25]}, "next_atom_beyond_those_A": 3.55, "Voronoi_volume_A3": 10.1, "Bader_charge_e": -1.83}, "over_the_lowest_form_eV": {"r²SCAN": 0.34}}, {"form": "F", "N": {"height_A": 3.9, "neighbours_A": {"Ta": [2.01, 2.03, 2.21, 2.21, 2.22, 2.23]}, "next_atom_beyond_those_A": 3.61, "Voronoi_volume_A3": 10.0, "Bader_charge_e": -1.84}, "over_the_lowest_form_eV": {"r²SCAN": 0.49}}, {"form": "G", "N": {"height_A": 4.83, "neighbours_A": {"Ta": [2.01, 2.01, 2.22, 2.22, 2.25, 2.25]}, "next_atom_beyond_those_A": 3.64, "Voronoi_volume_A3": 10.0, "Bader_charge_e": -1.83}, "over_the_lowest_form_eV": {"r²SCAN": 0.61}}, {"form": "H", "N": {"height_A": 2.52, "neighbours_A": {"Ta": [2.01, 2.03, 2.16, 2.21, 2.3, 2.3]}, "next_atom_beyond_those_A": 3.64, "Voronoi_volume_A3": 10.2, "Bader_charge_e": -1.84}, "over_the_lowest_form_eV": {"r²SCAN": 0.65}}, {"form": "I", "N": {"height_A": 0.99, "neighbours_A": {"Ta": [2.08, 2.09, 2.19, 2.22, 2.25, 2.3]}, "next_atom_beyond_those_A": 3.31, "Voronoi_volume_A3": 10.7, "Bader_charge_e": -1.8}, "over_the_lowest_form_eV": {"r²SCAN": 0.7}}, {"form": "J", "N": {"height_A": 1.39, "neighbours_A": {"Ta": [1.99, 2.01, 2.1, 2.16, 2.31, 2.35]}, "next_atom_beyond_those_A": 3.56, "Voronoi_volume_A3": 10.0, "Bader_charge_e": -1.81}, "over_the_lowest_form_eV": {"r²SCAN": 1.27}}], "lowest_form_over_the_lowest_state_of_N_here_eV": {"r²SCAN": 0.0, "PBEsol": 0.0, "RPBE": 0.0}, "main_hops": [{"hop": 1, "between_forms": ["I", "D"], "atoms_that_move_A": [["N", 1.41]], "N_at_the_top": {"height_A": 1.13, "neighbours_A": {"Ta": [2.08, 2.14, 2.16, 2.16]}, "next_atom_beyond_those_A": 2.5, "Voronoi_volume_A3": 11.6, "Bader_charge_e": -1.69}, "top_over_its_two_ends_eV": {"r²SCAN": [0.43, 0.9]}, "top_over_the_lowest_form_eV": {"r²SCAN": 1.13}}, {"hop": 2, "between_forms": ["I", "D"], "atoms_that_move_A": [["N", 1.46]], "N_at_the_top": {"height_A": 0.76, "neighbours_A": {"Ta": [2.09, 2.1, 2.13, 2.18, 2.44, 2.62]}, "next_atom_beyond_those_A": 3.13, "Voronoi_volume_A3": 11.6, "Bader_charge_e": -1.71}, "top_over_its_two_ends_eV": {"r²SCAN": [0.66, 1.14]}, "top_over_the_lowest_form_eV": {"r²SCAN": 1.36}}, {"hop": 3, "between_forms": ["G", "E"], "atoms_that_move_A": [["N", 3.7]], "N_at_the_top": {"height_A": 4.93, "neighbours_A": {"Ta": [1.98, 2.0, 2.02, 2.05]}, "next_atom_beyond_those_A": 2.92, "Voronoi_volume_A3": 11.3, "Bader_charge_e": -1.7}, "top_over_its_two_ends_eV": {"r²SCAN": [1.41, 1.68]}, "top_over_the_lowest_form_eV": {"r²SCAN": 2.02}}, {"hop": 4, "between_forms": ["B", "J"], "atoms_that_move_A": [["N", 1.72]], "N_at_the_top": {"height_A": 1.72, "neighbours_A": {"Ta": [2.0, 2.01, 2.05, 2.14, 2.4]}, "next_atom_beyond_those_A": 3.03, "Voronoi_volume_A3": 11.0, "Bader_charge_e": -1.7}, "top_over_its_two_ends_eV": {"r²SCAN": [2.08, 0.85]}, "top_over_the_lowest_form_eV": {"r²SCAN": 2.11}}, {"hop": 5, "between_forms": ["E", "F"], "atoms_that_move_A": [["N", 1.73]], "N_at_the_top": {"height_A": 4.34, "neighbours_A": {"Ta": [2.01, 2.01, 2.02, 2.04]}, "next_atom_beyond_those_A": 2.97, "Voronoi_volume_A3": 11.2, "Bader_charge_e": -1.7}, "top_over_its_two_ends_eV": {"r²SCAN": [1.79, 1.64]}, "top_over_the_lowest_form_eV": {"r²SCAN": 2.13}}, {"hop": 6, "between_forms": ["H", "F"], "atoms_that_move_A": [["N", 1.67]], "N_at_the_top": {"height_A": 3.24, "neighbours_A": {"Ta": [1.99, 2.0, 2.03, 2.06]}, "next_atom_beyond_those_A": 2.78, "Voronoi_volume_A3": 11.3, "Bader_charge_e": -1.7}, "top_over_its_two_ends_eV": {"r²SCAN": [1.48, 1.65]}, "top_over_the_lowest_form_eV": {"r²SCAN": 2.14}}], "lowest_route_along_[-111]": {"hops_in_a_repeat": 2, "repeat_A": {"[-111]": 2.86, "[1-45]": 0.0}, "highest_hop": 2, "migration_barrier_eV": {"r²SCAN": 1.36, "PBEsol": 1.3, "RPBE": 1.26}}, "lowest_route_along_[1-45]": {"hops_in_a_repeat": 9, "repeat_A": {"[-111]": 4.77, "[1-45]": 7.14}, "highest_hop": 6, "migration_barrier_eV": {"r²SCAN": 2.14, "PBEsol": 2.21, "RPBE": 1.95}}}], "result": {"in the perfect crystal": {"carried_in_r²SCAN_by": "N as an interstitial", "activation_energy_eV": {"r²SCAN": 1.55, "PBEsol": 1.55, "RPBE": 1.39}}, "along [-111]": {"carried_in_r²SCAN_by": "N as an interstitial", "activation_energy_eV": {"r²SCAN": 1.36, "PBEsol": 1.3, "RPBE": 1.26}}, "along [1-45]": {"carried_in_r²SCAN_by": "N as an interstitial", "activation_energy_eV": {"r²SCAN": 2.14, "PBEsol": 2.21, "RPBE": 1.95}}, "segregation_energy_eV_negative_if_bound": {"r²SCAN": -0.31, "PBEsol": -0.41, "RPBE": -0.32}, "easiest_top_over_the_lowest_state_in_the_perfect_crystal_eV": {"r²SCAN": 1.06, "PBEsol": 0.89, "RPBE": 0.94}, "easiest_direction_less_the_perfect_crystal_eV": {"r²SCAN": -0.18, "PBEsol": -0.25, "RPBE": -0.13}, "agreement": "The methods agree on the sign. In r²SCAN, PBEsol and RPBE the activation energy is lower along the boundary. They span 0.12 eV, or 48% of the largest.", "with_the_segregation_energy_counted": {"about": "That difference plus the segregation energy is the change in the activation energy of the flux of N, while it's dilute and in equilibrium with the perfect crystal. A strongly bound one soon fills its sites, and then gains less.", "easiest_direction_less_the_perfect_crystal_eV": {"r²SCAN": -0.49, "PBEsol": -0.66, "RPBE": -0.45}, "agreement": "The methods agree on the sign. In r²SCAN, PBEsol and RPBE that flux has a lower activation energy along the boundary. They span 0.21 eV, or 32% of the largest."}, "log10_rates": {"about": "The common logarithm of (kT/h) exp(−E/kT), per second, with that activation energy as E. The prefactor is assumed, and entropies and correlation are left out, so it may be off by a few powers of ten.", "at_100_C": {"easiest direction": {"r²SCAN": -5.5, "PBEsol": -4.7, "RPBE": -4.1, "spread": 1.4}, "perfect crystal": {"r²SCAN": -8.0, "PBEsol": -8.0, "RPBE": -5.9, "spread": 2.1}}, "at_400_C": {"easiest direction": {"r²SCAN": 3.0, "PBEsol": 3.4, "RPBE": 3.7, "spread": 0.7}, "perfect crystal": {"r²SCAN": 1.5, "PBEsol": 1.5, "RPBE": 2.7, "spread": 1.2}}}}, "structures": {"of": "N as an interstitial, at the boundary, relaxed in r²SCAN", "cell_A": [[6.6781, -7.1392, 0.0], [4.7701, 7.1392, 0.0], [0.0, 0.0, 24.9164]], "boundary_at_z_A": 12.46, "symbols": "Ta Ta Ta Ta Ta Ta Ta Ta Ta Ta Ta Ta Ta Ta Ta Ta Ta Ta Ta Ta Ta Ta Ta Ta Ta Ta Ta Ta Ta Ta Ta Ta Ta Ta Ta Ta Ta Ta Ta Ta Ta Ta Ta Ta Ta Ta Ta Ta Ta Ta Ta Ta Ta Ta Ta Ta Ta Ta Ta Ta Ta Ta Ta Ta Ta Ta Ta Ta Ta Ta Ta Ta Ta Ta Ta Ta Ta Ta Ta Ta Ta Ta Ta Ta Ta Ta Ta Ta Ta Ta Ta Ta Ta Ta Ta Ta Ta Ta Ta Ta Ta Ta Ta Ta Ta Ta Ta Ta Ta Ta Ta Ta N", "lowest_form_A": [[-0.51, 6.14, 0.26], [2.26, 1.54, 0.47], [1.09, 3.95, 1.72], [1.59, 3.8, 23.85], [2.35, 6.14, 0.26], [5.12, 1.54, 0.47], [3.96, 3.95, 1.72], [4.46, 3.8, 23.85], [5.21, 6.14, 0.26], [7.98, 1.54, 0.47], [6.82, 3.95, 1.72], [7.32, 3.8, 23.85], [8.07, 6.14, 0.26], [10.85, 1.54, 0.47], [9.68, 3.95, 1.72], [10.18, 3.8, 23.85], [0.37, 6.62, 2.69], [0.24, 1.99, 3.42], [2.2, 4.5, 4.36], [1.24, 7.09, 5.24], [1.2, 2.53, 6.1], [0.3, 5.04, 7.04], [0.22, 0.44, 7.82], [2.18, 3.06, 8.76], [1.3, 5.53, 9.89], [1.1, 0.87, 10.3], [0.29, 3.34, 11.38], [2.38, 1.05, 12.71], [-0.45, 5.66, 12.68], [0.82, 3.22, 14.21], [1.58, 0.5, 15.15], [1.87, 5.09, 16.11], [-0.24, 2.6, 16.85], [0.73, 0.03, 17.73], [0.74, 4.58, 18.62], [1.64, 2.08, 19.54], [1.71, 6.7, 20.3], [-0.27, 4.1, 21.22], [0.6, 1.64, 22.36], [0.81, 6.29, 22.78], [3.23, 6.62, 2.69], [3.1, 2.0, 3.42], [5.06, 4.51, 4.36], [4.1, 7.09, 5.24], [4.06, 2.54, 6.1], [3.16, 5.04, 7.06], [3.08, 0.45, 7.83], [5.03, 3.06, 8.75], [4.17, 5.51, 9.92], [3.95, 0.87, 10.33], [3.14, 3.39, 11.43], [5.25, 1.08, 12.73], [2.46, 5.64, 13.1], [3.71, 3.18, 14.2], [4.42, 0.47, 15.14], [4.62, 5.12, 15.91], [2.65, 2.55, 16.86], [3.59, 0.01, 17.71], [3.61, 4.58, 18.59], [4.51, 2.07, 19.52], [4.58, 6.7, 20.3], [2.6, 4.1, 21.23], [3.46, 1.64, 22.36], [3.67, 6.29, 22.78], [6.1, 6.62, 2.69], [5.97, 2.0, 3.42], [7.93, 4.51, 4.36], [6.96, 7.09, 5.25], [6.93, 2.54, 6.09], [6.02, 5.05, 7.04], [5.94, 0.45, 7.8], [7.9, 3.05, 8.72], [7.02, 5.51, 9.86], [6.79, 0.89, 10.28], [6.01, 3.38, 11.38], [8.11, 1.08, 12.63], [5.36, 5.61, 12.97], [6.57, 3.2, 14.17], [7.33, 0.36, 15.06], [7.44, 5.12, 15.88], [5.5, 2.58, 16.82], [6.46, 0.01, 17.7], [6.48, 4.58, 18.56], [7.37, 2.09, 19.5], [7.45, 6.69, 20.29], [5.46, 4.1, 21.21], [6.32, 1.65, 22.35], [6.54, 6.28, 22.78], [8.96, 6.63, 2.69], [8.83, 1.99, 3.41], [10.79, 4.5, 4.36], [9.82, 7.09, 5.24], [9.79, 2.53, 6.09], [8.88, 5.05, 7.03], [8.8, 0.44, 7.8], [10.77, 3.04, 8.73], [9.88, 5.5, 9.8], [9.67, 0.88, 10.27], [8.88, 3.39, 11.35], [10.96, 1.01, 12.68], [8.19, 5.62, 12.93], [9.39, 3.16, 14.14], [10.19, 0.51, 15.15], [10.36, 5.11, 15.83], [8.34, 2.6, 16.8], [9.32, 0.06, 17.74], [9.33, 4.59, 18.56], [10.22, 2.09, 19.52], [10.3, 6.69, 20.29], [8.31, 4.1, 21.21], [9.18, 1.64, 22.36], [9.4, 6.28, 22.77], [0.64, 5.4, 14.44]], "top_of_the_easiest_route_A": [[-0.51, 6.14, 0.26], [2.26, 1.54, 0.47], [1.09, 3.95, 1.72], [1.59, 3.8, 23.85], [2.35, 6.14, 0.26], [5.12, 1.54, 0.47], [3.96, 3.95, 1.72], [4.46, 3.8, 23.85], [5.21, 6.14, 0.26], [7.98, 1.54, 0.47], [6.82, 3.95, 1.72], [7.32, 3.8, 23.85], [8.07, 6.14, 0.26], [10.85, 1.54, 0.47], [9.68, 3.95, 1.72], [10.18, 3.8, 23.85], [0.38, 6.63, 2.69], [0.26, 1.99, 3.42], [2.22, 4.5, 4.36], [1.25, 7.09, 5.24], [1.23, 2.54, 6.08], [0.32, 5.05, 7.03], [0.23, 0.44, 7.8], [2.24, 3.09, 8.72], [1.35, 5.51, 9.89], [1.21, 1.0, 10.22], [0.35, 3.34, 11.39], [2.48, 1.11, 12.8], [-0.33, 5.56, 12.95], [0.84, 3.16, 14.18], [1.58, 0.49, 15.21], [1.69, 5.11, 15.9], [-0.28, 2.6, 16.83], [0.69, 0.03, 17.73], [0.72, 4.59, 18.57], [1.61, 2.09, 19.53], [1.7, 6.7, 20.29], [-0.28, 4.09, 21.22], [0.58, 1.64, 22.36], [0.8, 6.28, 22.78], [3.24, 6.62, 2.69], [3.12, 1.99, 3.42], [5.08, 4.51, 4.36], [4.12, 7.09, 5.24], [4.09, 2.53, 6.1], [3.19, 5.04, 7.04], [3.1, 0.43, 7.84], [5.11, 3.05, 8.75], [4.16, 5.5, 9.86], [4.08, 0.91, 10.28], [3.24, 3.35, 11.4], [5.3, 0.96, 12.72], [2.55, 5.58, 12.93], [3.73, 3.17, 14.23], [4.44, 0.47, 15.18], [4.55, 5.11, 15.94], [2.59, 2.61, 16.86], [3.56, 0.02, 17.73], [3.58, 4.58, 18.58], [4.48, 2.08, 19.53], [4.55, 6.7, 20.29], [2.58, 4.1, 21.22], [3.45, 1.64, 22.36], [3.66, 6.29, 22.78], [6.1, 6.62, 2.69], [5.98, 2.0, 3.42], [7.94, 4.51, 4.36], [6.98, 7.09, 5.25], [6.95, 2.54, 6.09], [6.05, 5.04, 7.04], [5.97, 0.44, 7.81], [7.96, 3.03, 8.74], [7.02, 5.49, 9.97], [6.88, 0.85, 10.29], [6.1, 3.26, 11.41], [8.2, 0.97, 12.7], [5.39, 5.47, 13.08], [6.6, 3.11, 14.2], [7.31, 0.46, 15.14], [7.41, 5.11, 15.9], [5.46, 2.59, 16.85], [6.42, 0.02, 17.71], [6.45, 4.58, 18.58], [7.34, 2.08, 19.52], [7.42, 6.69, 20.29], [5.44, 4.09, 21.22], [6.31, 1.64, 22.36], [6.52, 6.28, 22.78], [8.96, 6.62, 2.69], [8.84, 1.99, 3.42], [10.8, 4.51, 4.35], [9.84, 7.09, 5.25], [9.81, 2.55, 6.09], [8.91, 5.04, 7.05], [8.83, 0.44, 7.8], [10.81, 3.07, 8.73], [9.9, 5.5, 9.9], [9.76, 0.89, 10.26], [8.94, 3.33, 11.39], [11.07, 0.91, 12.65], [8.23, 5.6, 12.94], [9.45, 3.14, 14.16], [10.18, 0.48, 15.12], [10.28, 5.1, 15.88], [8.32, 2.6, 16.83], [9.28, 0.03, 17.7], [9.31, 4.58, 18.56], [10.2, 2.08, 19.51], [10.28, 6.69, 20.29], [8.3, 4.1, 21.22], [9.17, 1.65, 22.36], [9.39, 6.28, 22.77], [1.65, -0.46, 11.7]]}, "run_times": ["search for forms and paths on the learned potential PET-MAD, 14 runs (112 to 129 atoms): 2 to 666 s each on 8 vCPUs (AMD EPYC, Intel Xeon).", "search for forms and paths on the learned potential PET-MAD (113 atoms): 3,416 s on 16 vCPUs (Intel Xeon).", "force constants on the learned potential PET-MAD, from which DFT's optimiser starts, 14 runs (112 to 113 atoms): 32 to 95 s each on 8 vCPUs (AMD EPYC, Intel Xeon).", "r²SCAN relaxations of forms, paths and saddles in the DFT code, 15 runs (112 to 113 atoms): 16 to 144 s each on one H100.", "r²SCAN single point, with a search for lower electronic states, in the DFT code, 22 runs (112 to 129 atoms): 52 to 83 s each on one H100.", "PBEsol stresses of the perfect crystal, for its lattice, in the DFT code (1 atoms): 38 s on 16 vCPUs (Intel Xeon).", "PBEsol single point, with a search for lower electronic states, in the DFT code, 11 runs (112 to 129 atoms): 18 to 34 s each on one H100.", "RPBE stresses of the perfect crystal, for its lattice, in the DFT code (1 atoms): 9 s on 16 vCPUs (Intel Xeon).", "RPBE single point, with a search for lower electronic states, in the DFT code, 11 runs (112 to 129 atoms): 19 to 36 s each on one H100.", "r²SCAN relaxations of forms, paths and saddles in the DFT code, in which at least one calculation stopped for want of memory, 4 runs: 451 to 767 s each on 8 vCPUs (AMD EPYC 9755, Intel Xeon).", "r²SCAN relaxations of forms, paths and saddles in the DFT code, 3 runs (128 to 129 atoms): 383 to 1,519 s each on 16 vCPUs (AMD EPYC, Intel Xeon)."]}